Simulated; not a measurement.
{"title": "Ordered monolayers of R–SH (R = octadecyl) on bare W(110)", "method": "Plane-wave PAW DFT in VASP 6.6.1, at 0 K with no vibrations. rev-vdW-DF2 relaxed the structures, and r²SCAN+rVV10, optB88-vdW and BEEF-vdW are single points on those. The three vdW-DFs use VASP's recommended PAW datasets at 500 eV, and r²SCAN+rVV10 harder ones at 600 eV. The single points have real-space projectors, a dipole correction and on a metal a finer mesh of k-points than the relaxations. Smearing is Gaussian, of 0.15 eV on a metal and otherwise 0.03, and energies are extrapolated to none. At each density, rigid molecules with extended chains were packed from random starts, the learned potential PET-MAD-S with D3 relaxed and varied the best of those, and DFT relaxed the lowest few. The free molecule is the lowest of up to four conformers, with its chain extended.", "known_errors": "This kind of calculation missed our marks against measured monolayers, each of which was compared at its measured density, or else at the one with the lowest energy per molecule. For 33 layers the change of work function was off by 0.5 to 0.6 eV (69 to 87%, by the functional), mostly too negative, which is about as poor as guessing one value. Only 8 of those were measured from a clean face, and there rev-vdW-DF2 was off by 0.4 eV (56%). The tilts of 22 were off by 23° (109%), mostly too large. The thicknesses of 13 were off by 18%, and the densities of 18 by 19%, both mostly too small. The energies are unchecked. A second, harder search of 55 random layers found a packing over 0.1 eV lower for 3 of them, by up to 0.3 eV (16%). It moved their changes of work function, which depend strongly on the packing, by about 0.14 eV (12%) on average, and by up to 1.6 eV. Finer k-points moved 16 layers' energies by at most 0.02 eV (0.3% on average). The layer is a perfect crystal with at most three molecules in its cell, on a flat face. So small a cell can space the heads unevenly, which overstates a layer's crowding. A real layer has disordered chains, domains and pinholes, and may rebuild the face, as thiolates do on Cu, Ag and Au by binding adatoms. The search started from the stated form of the head, with acidic protons free to move, so another form may be lower. No barrier to forming the layer, or to its falling apart, was calculated. The energies leave out the entropy that a gas loses on binding, and any solvent, so they don't by themselves say which density forms. ", "face": {"name": "bare W(110)", "made": "The slab was cut from the bulk crystal, with 4 atomic layers. The lowest 2 are held at the bulk's places. It keeps the lattice constants of r²SCAN+rVV10, and was relaxed again in each layer's own cell."}, "molecule": {"formula": "C₁₈H₃₈S", "smiles": "SCCCCCCCCCCCCCCCCCC", "R": "octadecyl"}, "equation": "R–SH → RS* + ½ H₂", "notation": "* marks what is on the face, and a negative energy is downhill from the clean face and the gas. A tilt is from the face's normal, and the thickness runs from the clean face's highest atom to each molecule's highest, both other than H, and is averaged over the cell's molecules. The change of work function is that of the vacuum level over the face, against that under the slab.", "layers": [{"molecules_per_nm²": 4.72, "area_per_molecule_Å²": 21.2, "molecules_in_the_cell": 1, "k_points": "9×10", "energy_of_the_equation_per_molecule_eV": {"rev-vdW-DF2": -3.86, "r²SCAN+rVV10": -4.06, "optB88-vdW": -4.37, "BEEF-vdW": -3.26}, "energy_per_area_in_rev-vdW-DF2_eV_per_nm²": -18.2, "work_function_of_the_clean_slab_eV": {"rev-vdW-DF2": 5.06, "r²SCAN+rVV10": 5.02, "optB88-vdW": 5.07, "BEEF-vdW": 5.07}, "tilt_of_each_tail_degrees": [34], "thickness_Å": 21.0, "gauche_bonds_within_the_cell's_tails": 0, "each_molecule's_bonds_to_the_face_Å": ["S–W 2.45, S–W 2.47, S–W 2.51"], "packings_relaxed_with_the_potential": 55, "DFT's_other_packings_above_it_eV_per_molecule": [0.06, 0.07]}, {"molecules_per_nm²": 4.04, "area_per_molecule_Å²": 24.7, "molecules_in_the_cell": 2, "k_points": "5×8", "energy_of_the_equation_per_molecule_eV": {"rev-vdW-DF2": -3.84, "r²SCAN+rVV10": -4.03, "optB88-vdW": -4.34, "BEEF-vdW": -3.25}, "energy_per_area_in_rev-vdW-DF2_eV_per_nm²": -15.5, "work_function_of_the_clean_slab_eV": {"rev-vdW-DF2": 5.09, "r²SCAN+rVV10": 5.02, "optB88-vdW": 5.07, "BEEF-vdW": 5.07}, "tilt_of_each_tail_degrees": [40, 49], "thickness_Å": 18.6, "gauche_bonds_within_the_cell's_tails": 0, "each_molecule's_bonds_to_the_face_Å": ["S–W 2.43, S–W 2.45, S–W 2.47", "S–W 2.41, S–W 2.43, S–W 2.48"], "packings_relaxed_with_the_potential": 78, "DFT's_other_packings_above_it_eV_per_molecule": [0.0, 0.12]}, {"molecules_per_nm²": 3.54, "area_per_molecule_Å²": 28.3, "molecules_in_the_cell": 1, "k_points": "8×8", "energy_of_the_equation_per_molecule_eV": {"rev-vdW-DF2": -3.86, "r²SCAN+rVV10": -4.07, "optB88-vdW": -4.36, "BEEF-vdW": -3.28}, "energy_per_area_in_rev-vdW-DF2_eV_per_nm²": -13.7, "work_function_of_the_clean_slab_eV": {"rev-vdW-DF2": 5.07, "r²SCAN+rVV10": 5.02, "optB88-vdW": 5.07, "BEEF-vdW": 5.06}, "tilt_of_each_tail_degrees": [52], "thickness_Å": 16.5, "gauche_bonds_within_the_cell's_tails": 0, "each_molecule's_bonds_to_the_face_Å": ["S–W 2.40, S–W 2.41, S–W 2.50, S–W 3.23"], "packings_relaxed_with_the_potential": 74, "DFT's_other_packings_above_it_eV_per_molecule": [0.05]}], "between_the_densities": {"molecules_per_nm²_with_the_lowest_energy_per_molecule": {"rev-vdW-DF2": 3.54, "r²SCAN+rVV10": 3.54, "optB88-vdW": 4.72, "BEEF-vdW": 3.54}, "one_density_is_within_0.05_eV_of_the_lowest_in_every_method": true, "energy_of_each_added_molecule_eV": {"from 3.54 to 4.04 per nm²": {"rev-vdW-DF2": -3.7, "r²SCAN+rVV10": -3.8, "optB88-vdW": -4.2, "BEEF-vdW": -3.0}, "from 4.04 to 4.72 per nm²": {"rev-vdW-DF2": -4.0, "r²SCAN+rVV10": -4.2, "optB88-vdW": -4.6, "BEEF-vdW": -3.3}}, "note": "An added molecule's energy is a small difference between two layers, which magnifies their errors several times."}, "structure_of_one_layer": {"molecules_per_nm²": 4.72, "cell_Å": [[0.913, 5.162, 0.0], [-3.65, 2.581, 0.0], [0.0, 0.0, 48.0]], "atoms_Å": ["W -2.74 3.87 1.00 held", "W -1.83 5.16 3.24 held", "W -1.82 1.29 5.49", "W -0.89 2.58 7.68", "W 0.00 3.87 1.00 held", "W 0.00 0.00 3.24 held", "W -2.74 3.86 5.48", "W -1.82 5.14 7.68", "W -1.83 1.29 1.00 held", "W -0.91 2.58 3.24 held", "W 0.01 3.87 5.47", "W -3.64 2.57 7.68", "S 2.36 4.16 9.48", "C 1.68 4.84 11.11", "C 2.73 5.75 11.72", "C 2.38 6.17 13.15", "C 3.46 7.03 13.80", "C 3.15 7.40 15.25", "C 4.24 8.25 15.91", "C 3.94 8.59 17.36", "C 5.02 9.44 18.02", "C 4.73 9.77 19.48", "C 5.82 10.62 20.15", "C 5.52 10.96 21.61", "C 6.61 11.80 22.27", "C 6.31 12.13 23.73", "C 7.40 12.98 24.40", "C 7.10 13.30 25.86", "C 8.19 14.14 26.53", "C 7.89 14.46 28.00", "C 8.99 15.30 28.66", "H 0.73 5.36 10.89", "H 1.47 3.95 11.73", "H 2.87 6.63 11.07", "H 3.70 5.22 11.73", "H 2.21 5.27 13.77", "H 1.42 6.72 13.15", "H 3.62 7.95 13.21", "H 4.43 6.48 13.76", "H 2.18 7.94 15.29", "H 3.00 6.47 15.84", "H 5.21 7.71 15.85", "H 4.38 9.18 15.33", "H 3.80 7.65 17.94", "H 2.97 9.12 17.43", "H 6.00 8.91 17.96", "H 5.16 10.38 17.45", "H 4.60 8.83 20.06", "H 3.76 10.30 19.55", "H 6.79 10.09 20.08", "H 5.95 11.56 19.57", "H 4.55 11.49 21.67", "H 5.39 10.02 22.18", "H 7.58 11.27 22.20", "H 6.74 12.74 21.70", "H 6.18 11.19 24.30", "H 5.34 12.66 23.80", "H 7.53 13.92 23.83", "H 8.37 12.45 24.32", "H 6.13 13.83 25.93", "H 6.97 12.36 26.42", "H 9.16 13.62 26.46", "H 8.32 15.09 25.97", "H 7.76 13.51 28.56", "H 6.92 14.99 28.07", "H 8.74 15.53 29.71", "H 9.13 16.26 28.12", "H 9.95 14.77 28.64"]}, "run_times": ["rev-vdW-DF2 relaxation of a molecule in VASP, with the learned potential PET-MAD-S choosing the steps, 2 runs (57 atoms): 484 to 577 s each on 32 vCPUs (AMD EPYC).", "single points of a molecule in VASP, in rev-vdW-DF2, optB88-vdW, BEEF-vdW (57 atoms): 556 s on 32 vCPUs (AMD EPYC).", "single points of a molecule in VASP, in r²SCAN+rVV10 (57 atoms): 564 s on 32 vCPUs (AMD EPYC).", "rev-vdW-DF2 relaxation of a molecule in VASP, with the learned potential PET-MAD-S choosing the steps (2 atoms): 160 s on 8 vCPUs (AMD EPYC).", "single points of a molecule in VASP, in rev-vdW-DF2, optB88-vdW, BEEF-vdW (2 atoms): 206 s on 8 vCPUs (AMD EPYC).", "single points of a molecule in VASP, in r²SCAN+rVV10 (2 atoms): 183 s on 8 vCPUs (AMD EPYC).", "search over packings with the learned potential PET-MAD-S and D3, 2 runs (68 to 72 atoms): 326 to 357 s each on 16 vCPUs (AMD EPYC).", "rev-vdW-DF2 relaxation in VASP, with the learned potential PET-MAD-S choosing the steps, 13 runs (68 to 140 atoms): 1,953 to 33,635 s each on 32 vCPUs (AMD EPYC, Intel Xeon).", "rev-vdW-DF2 relaxation in VASP, with the learned potential PET-MAD-S choosing the steps, 10 runs (12 to 28 atoms): 394 to 3,941 s each on 16 vCPUs (AMD EPYC).", "single points in VASP, in rev-vdW-DF2, optB88-vdW, BEEF-vdW, 6 runs (68 to 140 atoms): 1,969 to 6,702 s each on 32 vCPUs (AMD EPYC, Intel Xeon).", "single points in VASP, in r²SCAN+rVV10, 6 runs (12 to 140 atoms): 2,019 to 11,771 s each on 32 vCPUs (AMD EPYC, Intel Xeon).", "single points in VASP, in rev-vdW-DF2, with spin, 3 runs (68 to 140 atoms): 460 to 2,935 s each on 32 vCPUs (AMD EPYC, Intel Xeon).", "single points in VASP, in rev-vdW-DF2, optB88-vdW, BEEF-vdW, 6 runs (12 to 28 atoms): 1,899 to 4,910 s each on 16 vCPUs (AMD EPYC, Intel Xeon).", "search over packings with the learned potential PET-MAD-S and D3 (140 atoms): 767 s on 32 vCPUs (AMD EPYC)."]}